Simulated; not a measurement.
{"formula": "Sc2(SO3)3", "space_group": "P6_3/m", "property": "band gap", "method": {"name": "HSE06, without phonons or spin–orbit coupling, but for the values that name the coupling", "program": "dft", "known_error": "In our tests on crystals other than halides to which it gave 4 to 6 eV, HSE06 missed 14 measured band gaps by 0.4 eV on average, nearly always too narrow, and 28 edges of absorption by as much, either way."}, "notes": ["HSE06's band edges were sought on its k-mesh, at points where the ground state's bands lie at or near their edges, and where its own levels pointed to a narrower gap. So a place that symmetry doesn't fix is usually taken from those bands, and is only rough.", "Coordinates of k are in the reciprocal axes of the conventional cell."], "structure": {"cell": {"a": 8.07, "c": 7.599}, "sites": [["Sc", "4f", "1/3", "2/3", 0.0425], ["S", "6h", 0.3162, 0.0345, 0.25], ["O", "6h", 0.1306, 0.4973, 0.25], ["O", "12i", 0.1516, 0.7259, 0.5903]], "relaxed_in": "r²SCAN", "starting_structure": "a guess, made by putting other elements into another crystal's structure, and relaxing or resizing it with learned potentials"}, "values": {"band_gap_eV": 5.11, "gap_type": "indirect", "valence_top_at": "near k = (0.2, 0.4, 0)", "conduction_bottom_at": "Γ", "least_direct_gap_eV": 5.23, "least_direct_gap_at": "Γ", "band_gap_with_spin_orbit_eV": 5.11}, "ground_state": {"method": "r²SCAN", "program": "dft", "energy_above_hull_meV_per_atom": 107, "band_gap_eV": 3.84, "magnetic_order": "none"}, "notes_on_the_results": {"notes": ["Spin–orbit coupling doesn't change the gap in r²SCAN on this structure, and so is taken not to change HSE06's."]}, "run_times": {"this_property": ["HSE06 single point with band energies (28 atoms, 3×3×3 k-mesh, bands at 6 k-points): 28 s on 16 vCPUs (AMD EPYC).", "r²SCAN+SOC single point with band energies (28 atoms, 3×3×3 k-mesh, with a search for the band edges over many further k-points): 14 s on 16 vCPUs (AMD EPYC).", "Together these used 11 vCPU-minutes.", "Of these, the runs added for a study of the band edges with spin–orbit coupling (methods run: r²SCAN+SOC) used 3.7 vCPU-minutes.", "A calculation may also rest on runs that weren't added for it."]}}